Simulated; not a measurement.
{"property": "local vibrational modes of a defect", "host": "wurtzite GaN", "formula": "GaN", "defect": "Li on a site of Ga paired with Sn on a site of Ga", "symbol": "Li_Ga–Sn_Ga", "charge": "-1", "space_group_of_the_host": "P6_3mc", "series": ["Local modes of Li on a site of Ga paired with another defect, in wurtzite GaN", "Local modes of Li_Ga–Sn_Ga in wurtzite GaN, by charge", "Local modes of Li_Ga–Sn_Ga(-1) across hosts"], "method": "Every value is calculated by DFT, and not measured, in the plane-wave PAW program VASP 6.6.1, and is in the meta-GGA r²SCAN unless it's under another method's name. The cell has 72 sites, on the lattice of r²SCAN in our DFT code, with one mean-value k-point, a cutoff of 500 eV and the PAW files Ga_d_GW, Li_sv_GW, N_GW_new and Sn_d. Its charge has a uniform background, and its forces no correction for that. Each run began with a rough one in PBEsol, from neutral atoms, whose mismatch in charge can set off a BRMIX warning there. The form and spin that it starts from were the lowest at this charge in HSE06, in a search of many sites, shapes and spins in our DFT code, on an earlier build, in which this charge is stable for some Fermi levels. That leaves out states whose carrier spreads into the host's bands. Such a search misses a lower form in about 4% of cases. r²SCAN relaxed that start, and moved the light atom (Li#1) by ±0.02 Å along three axes. The other force constants began as the perfect supercell's in r²SCAN, with guessed springs for new bonds. Those that a local mode needs were then calculated, by further moves along it, until at least 95% of it lay along calculated moves. That analysis is by our own code. To compare methods, the screened hybrid HSE06 and the GGAs PBEsol and RPBE were each set to relax the defect in that cell, and to move it there along the highest of those modes, up to three (only the highest of a degenerate set), allowing for a small change in their shape. All keep that one lattice. Each method's own would change its values. There is no dispersion term, spin–orbit coupling, temperature or zero-point expansion of the lattice.", "lab_check": "For modes of heavier atoms, r²SCAN passed a check against 45 measured lines in semiconductors, with none in an oxide. It found no mode for one. Its harmonic values of the rest were 2.0% off on average and 9% at worst, and its changes between defects in one host were 8% off, with the right sign in 269 of the 270 that were over 3%. HSE06 was about 2% off, and PBEsol and RPBE 3 to 4% too low. Over both H and heavier atoms, 45 isotope shifts were 4.6% off. Most of the measured lines were read in abstracts, reviews and tables, and no mode in a gap of the host's bands was among them.", "known_error": "In 95 defects in oxides, nitrides and other crystals with wide gaps, a cell of about twice this size changed local modes by 0.5% on average and 2.6% at most, but for one that relaxed otherwise. A 2×2×2 k-mesh changed those of about 120 defects by 0.2% on average and 3% at most. Harder PAW files at 950 eV changed 115 defects' modes by 0.5% on average and 7% at most. Moving every atom changed three defects' by at most 0.2%. A mode near a band's edge can count as local in one cell and not in another, and one can be missed if it's weakly localised, above all in a gap, or if it lies mostly on a displaced neighbour. Under 1,000 cm⁻¹ HSE06's values, which come from its forces, are now and then rough. ", "definitions": "A local mode here lies outside the perfect crystal's phonon bands (over 1% above their top, or in a gap and 2.5% clear of them), and has at least 30% of its kinetic energy on the light atoms and their neighbours. The defect's other atoms may have modes of their own, which are given apart, and only where they were calculated and lie over 2% above the bands. The point group is that of the atoms within about 3 Å of the defect, to 0.05 Å. Modes that it makes degenerate are given as one, at their mean, since the cell's shape and its k-points can split them, and can lower the point group too. Wavenumbers are harmonic unless they're called anharmonic, and are for each element's commonest isotope. Whether a mode shows in infrared absorption or Raman scattering isn't calculated. A light atom's force constants and own wavenumbers are with every other atom held, along its three principal axes, and aren't lines of a spectrum. Its quartiles are those of the wavenumbers among which its kinetic energy along that axis is shared once all atoms move. Inside the host's bands these are rough, since they rest mostly on the perfect crystal's force constants, and are no sharp lines. A small v is a vacancy.", "structure_in_r²SCAN": {"shape": "One Sn lies on a 4-fold site of Ga, with 4 N at 1.99 to 2.08 Å. One Li lies on a 4-fold site of Ga, with 4 N at 2.00 to 2.04 Å. Those two atoms are 3.17 Å apart.", "point_group": "Cs", "atoms_Å": {"Li#1": "0.000 0.000 0.000", "N#2": "1.669 0.915 -0.609", "N#3": "-1.666 0.924 -0.608", "N#4": "0.003 0.082 2.032", "N#5": "0.001 -1.956 -0.564", "Sn#6": "0.000 -1.832 2.582", "Ga#7": "-3.150 -0.021 0.044", "Ga#8": "1.603 0.906 2.638", "Ga#9": "-1.595 0.914 2.635"}, "largest_force_left_eV/Å": 0.008}, "electrons_in_r²SCAN": {"net_spin_μB": 0, "least_gap_within_one_spin_at_the_k_point_eV": 3.21, "energies_of_other_net_spins_above_it_unrelaxed_eV": {"2 μB": 3.25}}, "top_of_the_host's_phonon_bands_in_r²SCAN": "742 cm⁻¹, from the force constants of a perfect cell of 156 sites. Those lack the long-range field of the longest longitudinal optical waves, which may lie higher, or in a gap. Without that field a gap among the optical bands can also close, and a mode in it then isn't listed.", "local_modes": [{"r²SCAN_wavenumber_cm⁻¹": 764, "degeneracy": 1, "lies": "3% above the host's phonon bands, but so near them that the longest longitudinal optical waves, which the cell lacks, may reach it", "motion": "It's mostly a motion of other atoms, with under a tenth of its kinetic energy on Li#1.", "shares_of_its_kinetic_energy": {"N#2": 0.29, "N#3": 0.26, "N#4": 0.16}, "moves_for_a_longest_of_1": {"Li#1": "0.00 0.21 0.00", "N#2": "0.48 -0.87 -0.10", "N#3": "-0.50 -0.81 0.01", "N#4": "-0.03 -0.74 0.02", "N#5": "0.06 -0.01 0.04", "Sn#6": "-0.01 0.05 -0.01", "Ga#7": "0.07 0.05 -0.03"}, "changes_of_bonds_with_those_moves": {"Li#1–N#5": 0.2}, "by_method_cm⁻¹": {"r²SCAN": 764, "HSE06": 771, "PBEsol": 739, "RPBE": 743}, "methods'_range_as_%_of_their_mean": 4.2}, {"r²SCAN_wavenumber_cm⁻¹": 759, "degeneracy": 1, "lies": "2% above the host's phonon bands, but so near them that the longest longitudinal optical waves, which the cell lacks, may reach it", "motion": "It's mostly a motion of other atoms, with under a tenth of its kinetic energy on Li#1.", "shares_of_its_kinetic_energy": {"N#5": 0.41, "N#2": 0.14, "N#3": 0.13, "N#4": 0.03}, "moves_for_a_longest_of_1": {"Li#1": "-0.18 -0.02 0.00", "N#2": "0.31 -0.48 0.06", "N#3": "0.28 0.48 -0.02", "N#4": "0.26 0.11 0.00", "N#5": "1.00 0.01 -0.01"}, "changes_of_bonds_with_those_moves": {"Li#1–N#2": 0.18, "Li#1–N#3": -0.15}, "isotopes_in_r²SCAN": [{"change": "¹⁵N in place of ¹⁴N at N#5", "wavenumber_cm⁻¹": 751, "shift_cm⁻¹": -7.5}], "by_method_cm⁻¹": {"r²SCAN": 759, "HSE06": 763, "PBEsol": 734, "RPBE": 739}, "methods'_range_as_%_of_their_mean": 3.9}, {"r²SCAN_wavenumber_cm⁻¹": 755, "degeneracy": 1, "lies": "2% above the host's phonon bands, but so near them that the longest longitudinal optical waves, which the cell lacks, may reach it", "motion": "It's mostly a motion of other atoms, with under a tenth of its kinetic energy on Li#1.", "shares_of_its_kinetic_energy": {"N#3": 0.26, "N#2": 0.25, "N#4": 0.2}, "moves_for_a_longest_of_1": {"Li#1": "0.02 -0.04 -0.15", "N#2": "0.44 -0.11 0.86", "N#3": "-0.51 -0.23 0.83", "N#4": "-0.01 0.87 -0.04", "N#5": "-0.08 -0.04 0.09", "Sn#6": "0.00 -0.07 0.02", "Ga#7": "0.06 0.04 -0.04"}, "changes_of_bonds_with_those_moves": {"Li#1–N#4": 0.15}, "by_method_cm⁻¹": {"r²SCAN": 755, "HSE06": 760, "PBEsol": 730, "RPBE": 736}, "methods'_range_as_%_of_their_mean": 4.0}, {"r²SCAN_wavenumber_cm⁻¹": 521, "degeneracy": 1, "lies": "in the gap between the host's phonon bands, from 342 to 538 cm⁻¹", "shares_of_its_kinetic_energy": {"Li#1": 0.53, "N#3": 0.17, "N#2": 0.11, "N#5": 0.05}, "moves_for_a_longest_of_1": {"Li#1": "0.13 -0.90 0.42", "N#2": "0.26 0.14 -0.11", "N#3": "-0.33 0.18 -0.15", "N#5": "0.00 0.19 0.12"}, "changes_of_bonds_with_those_moves": {"Li#1–N#2": 0.75, "Li#1–N#3": 1.06, "Li#1–N#4": -0.4, "Li#1–N#5": -0.96}, "direction_of_Li#1's_move": "65° from the c axis", "isotopes_in_r²SCAN": [{"change": "⁶Li in place of ⁷Li at Li#1", "no_value": "It then mixes with other modes, or no longer counts as local."}]}, {"r²SCAN_wavenumber_cm⁻¹": 505, "degeneracy": 1, "lies": "in the gap between the host's phonon bands, from 342 to 538 cm⁻¹", "shares_of_its_kinetic_energy": {"N#5": 0.4, "Li#1": 0.32, "N#3": 0.06, "N#2": 0.06}, "moves_for_a_longest_of_1": {"Li#1": "-0.02 0.59 0.81", "N#2": "0.24 0.15 -0.10", "N#3": "-0.25 0.15 -0.11", "N#4": "0.00 0.00 -0.10", "N#5": "0.01 -0.70 -0.36"}, "changes_of_bonds_with_those_moves": {"Li#1–N#2": 0.29, "Li#1–N#3": 0.27, "Li#1–N#4": -0.93, "Li#1–N#5": 1.56}, "direction_of_Li#1's_move": "36° from the c axis", "isotopes_in_r²SCAN": [{"change": "⁶Li in place of ⁷Li at Li#1", "no_value": "It then mixes with other modes, or no longer counts as local."}, {"change": "¹⁵N in place of ¹⁴N at N#5", "wavenumber_cm⁻¹": 496, "shift_cm⁻¹": -8.3}]}, {"r²SCAN_wavenumber_cm⁻¹": 500, "degeneracy": 1, "lies": "in the gap between the host's phonon bands, from 342 to 538 cm⁻¹", "motion": "It mainly stretches N#4–Li#1.", "shares_of_its_kinetic_energy": {"N#4": 0.49, "Li#1": 0.21, "N#2": 0.04, "N#3": 0.04, "N#5": 0.04, "Ga#8": 0.02, "Ga#9": 0.02}, "moves_for_a_longest_of_1": {"Li#1": "-0.01 -0.07 -0.93", "N#2": "0.24 0.14 -0.10", "N#3": "-0.23 0.14 -0.10", "N#4": "0.00 0.03 1.00", "N#5": "0.00 -0.25 -0.11", "Ga#8": "-0.06 -0.04 -0.07", "Ga#9": "0.06 -0.04 -0.07"}, "changes_of_bonds_with_those_moves": {"Li#1–N#4": 1.93}, "direction_of_Li#1's_move": "4° from the c axis", "isotopes_in_r²SCAN": [{"change": "⁶Li in place of ⁷Li at Li#1", "wavenumber_cm⁻¹": 502, "shift_cm⁻¹": 2.4}, {"change": "¹⁵N in place of ¹⁴N at N#4", "wavenumber_cm⁻¹": 492, "shift_cm⁻¹": -8.1}]}, {"r²SCAN_wavenumber_cm⁻¹": 429, "degeneracy": 1, "lies": "in the gap between the host's phonon bands, from 342 to 538 cm⁻¹", "shares_of_its_kinetic_energy": {"Li#1": 0.31, "N#5": 0.15, "N#2": 0.11, "N#3": 0.09, "N#4": 0.03}, "moves_for_a_longest_of_1": {"Li#1": "0.04 0.93 -0.35", "N#2": "0.33 0.22 -0.16", "N#3": "-0.28 0.20 -0.13", "N#4": "0.00 0.02 -0.23", "N#5": "0.00 0.46 0.17", "Ga#7": "0.05 0.03 -0.02"}, "changes_of_bonds_with_those_moves": {"Li#1–N#2": -0.14, "Li#1–N#3": -0.14, "Li#1–N#5": 0.32}, "direction_of_Li#1's_move": "69° from the c axis", "isotopes_in_r²SCAN": [{"change": "⁶Li in place of ⁷Li at Li#1", "wavenumber_cm⁻¹": 437, "shift_cm⁻¹": 8.3}]}, {"r²SCAN_wavenumber_cm⁻¹": 425, "degeneracy": 1, "lies": "in the gap between the host's phonon bands, from 342 to 538 cm⁻¹", "shares_of_its_kinetic_energy": {"Li#1": 0.28, "N#3": 0.2, "N#2": 0.17, "Ga#7": 0.06}, "moves_for_a_longest_of_1": {"Li#1": "1.00 -0.03 0.07", "N#2": "0.46 0.25 -0.18", "N#3": "0.49 -0.27 0.20", "Ga#7": "-0.14 -0.05 0.03"}, "changes_of_bonds_with_those_moves": {"Li#1–N#2": -0.24, "Li#1–N#3": 0.27}, "direction_of_Li#1's_move": "86° from the c axis", "isotopes_in_r²SCAN": [{"change": "⁶Li in place of ⁷Li at Li#1", "wavenumber_cm⁻¹": 433, "shift_cm⁻¹": 7.6}]}, {"r²SCAN_wavenumber_cm⁻¹": 412, "degeneracy": 1, "lies": "in the gap between the host's phonon bands, from 342 to 538 cm⁻¹", "shares_of_its_kinetic_energy": {"Li#1": 0.38, "N#4": 0.2, "N#5": 0.09, "Ga#9": 0.07, "Ga#8": 0.07, "Sn#6": 0.03}, "moves_for_a_longest_of_1": {"Li#1": "0.04 -0.41 -0.91", "N#2": "0.09 0.04 -0.06", "N#3": "-0.07 0.03 -0.05", "N#4": "0.00 -0.02 -0.51", "N#5": "0.00 -0.30 -0.17", "Sn#6": "0.00 -0.06 0.02", "Ga#8": "0.10 0.06 0.07", "Ga#9": "-0.10 0.06 0.07"}, "changes_of_bonds_with_those_moves": {"Li#1–N#4": 0.41, "Li#1–N#5": -0.32}, "direction_of_Li#1's_move": "24° from the c axis", "isotopes_in_r²SCAN": [{"change": "⁶Li in place of ⁷Li at Li#1", "wavenumber_cm⁻¹": 422, "shift_cm⁻¹": 10.0}, {"change": "¹⁵N in place of ¹⁴N at N#4", "wavenumber_cm⁻¹": 409, "shift_cm⁻¹": -3.1}]}], "light_atoms_in_r²SCAN": [{"atom": "Li#1", "neighbours_Å": {"N#2": 1.998, "N#3": 2.0, "N#4": 2.033, "N#5": 2.035}, "principal_axes": [{"axis": "-0.99 -0.13 0.06", "force_constant_eV/Å²": 6.35, "own_wavenumber_cm⁻¹": 496, "quartiles_cm⁻¹": [430, 530, 530]}, {"axis": "-0.14 0.87 -0.48", "force_constant_eV/Å²": 6.04, "own_wavenumber_cm⁻¹": 484, "quartiles_cm⁻¹": [430, 520, 520]}, {"axis": "-0.01 0.48 0.88", "force_constant_eV/Å²": 5.36, "own_wavenumber_cm⁻¹": 456, "quartiles_cm⁻¹": [410, 500, 500]}]}], "bonds_by_method_Å": {"mean from Li#1 to N#2, N#3, N#4 and N#5": {"r²SCAN": 2.017, "HSE06": 2.027, "PBEsol": 2.017, "RPBE": 1.989}}, "host_crystal": {"primitive_cell_Å": ["3.1839 0.0000 0.0000", "-1.5920 2.7574 0.0000", "0.0000 0.0000 5.1846"], "supercell_matrices": {"72 sites": [[-2, 1, 1], [2, -1, 1], [3, 3, 1]]}}, "run_times": ["r²SCAN relaxation, force constants and local modes, in VASP, in the small cell (72 atoms): 8,463 s on 16 vCPUs (Intel Xeon).", "HSE06 relaxation and displacements, in VASP, in the small cell (72 atoms): 2,112 s on 32 vCPUs (AMD EPYC).", "PBEsol relaxation and displacements, in VASP, in the small cell (72 atoms): 626 s on 16 vCPUs (AMD EPYC).", "RPBE relaxation and displacements, in VASP, in the small cell (72 atoms): 641 s on 16 vCPUs (Intel Xeon).", "r²SCAN single point at another spin, in VASP, in the small cell (72 atoms): 233 s on 16 vCPUs (Intel Xeon)."]}